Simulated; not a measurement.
{"material": "P-3m1 Sc₂C(01-11) on P6₃mc AlN(10-10)", "family": "metals on semiconductors and insulators", "design": {"substrate": "AlN", "film": "Sc2C", "fit": 1}, "method": "One abrupt interface between two stoichiometric slabs in vacuum, at 0 K, with the film strained to the substrate. Indices are on the axes of each space group's standard setting. Each crystal was relaxed beforehand in r²SCAN+rVV10 in VASP. The learned potential PET-MAD ranked its faces and endings, and with D3 chose the arrangement, and but for magnetic metals and some other magnets set the film's thinning and inner displacements and each slab's far face, which DFT holds as they are. r²SCAN+rVV10 in our DFT code (PAW, 480 eV, dipole correction) relaxed up to 6 Å on each side of the interface, and the same atoms of each slab alone, for up to three pairs of endings. The values are those of the pair with the highest work of separation less the cost of its two cuts, which is the potential's less what the bare slabs gain in DFT. Band edges are those of the unstrained bulk crystals in HSE06, plus any spin–orbit shift from r²SCAN in VASP, lined up by the atoms' potentials in each slab's middle, and followed to the interface along any field there.", "check_against_measurements": {"summary": "The barriers were compared with published measurements on 249 pairs, whatever face was measured and with a pair's two barriers related by its measured gap, and were 0.45 eV off for electrons and 0.53 for holes (root mean square), with the largest misses on wide gaps. Their differences between two substrates under one metal beat predicting none, though for electrons only narrowly without the gaps of over 5 eV, but those between two metals on one substrate didn't: they were 0.44 eV off against 0.38, though 70% of those measured at 0.2 eV or more had the right sign. The works were compared with those of 62 pairs, mostly from liquid drops on ceramics or glass and then raised by 28% (the median by which the solid metals' calculated surface energies exceed their liquids' measured surface tensions), and were 0.76 J/m² too high on average, most of all on nitrides, SiC and diamond, and their differences were worse than predicting none (1.04 against 0.54 J/m²). The dipole is unchecked. Where two metals' barriers were calculated to differ by 0.65 eV or more, the measured difference was typically a third of that, so a ranking of metals is the calculation's, and may not hold in real contacts. The 25 electron barriers that were calculated at 0.6 eV or less, with 1.5 eV or more for holes, were 0.5 eV too low on average. About a fifth of the library was added after this comparison: most of its magnets, ordered alloys and semimetals, every crystal of over 24 atoms, and those with Pr, Nd or a noble gas. Eleven electron barriers with those metals, seven of them Cr's, were then 0.77 eV off, or 0.43 without Cr on BN, which was 2.2 eV too low. Three more were stopped unfinished.", "properties": {"electron barrier": {"bar": "missed, with an error in a change of substrate of 0.63 eV, against a bar of 0.40 and 1.31 for predicting no change", "least_change_taken_as_resolved": "0.65 eV"}, "hole barrier": {"bar": "missed, with an error in a change of substrate of 0.80 eV, against a bar of 0.40 and 1.71 for predicting no change", "least_change_taken_as_resolved": "0.8 eV"}}, "failed": {"a barrier's change between two metals on one substrate": "an error of 0.44 eV, against a bar of 0.40 and 0.38 for predicting no change", "work of separation": "an error in a change of 1.04 J/m², against a bar of 0.45 and 0.54 for predicting no change"}}, "known_limit": "Against measurements of liquid metals on crystals with a gap, this method's works of separation did worse than predicting no change. They are those of ideal, clean faces, and can be many times the measured ones, above all on diamond, SiC and nitrides.", "warnings": ["Nothing tests how far the two crystals would react in time, or whether this interface could be grown. Other faces, endings or oxygen contents can give very different values."], "substrate": {"formula": "AlN", "space_group": "P6_3mc", "lattice_lengths_A": [3.102, 3.102, 4.972], "face": "(10-10)", "cells_in_the_ending": 1, "outer_planes_before_relaxing": "AlN, AlN at 0.9 Å, AlN at 2.7 Å", "on_the_relaxed_bare_face": "each element's outermost atom lies at a depth of 0.0 Å for N and 0.2 Å for Al", "hse06_gap_eV": 5.64, "r2scan_rvv10_gap_without_spin_orbit_coupling_eV": 4.88, "spin_orbit_coupling_included": false, "bare_ionisation_energy_eV": 6.85, "bare_electron_affinity_eV": 1.21}, "film": {"formula": "Sc2C", "space_group": "P-3m1", "lattice_lengths_A": [3.322, 3.322, 5.645], "face": "(01-11)", "cells_in_the_ending": 1, "outer_planes_before_relaxing": "ScC, Sc at 0.6 Å, ScC at 2.7 Å", "on_the_relaxed_bare_face": "each element's outermost atom lies at a depth of 0.0 Å for Sc and 0.3 Å for C", "note": "The lattice lengths are the unstrained crystal's, and the bare levels the strained film's.", "bare_work_function_eV": 3.2}, "fit": "3 cells of Sc₂C(01-11) on 4 of AlN(10-10), with [1-101] along [2-42-3], in 61.7 Å² and 157 atoms; the film is strained by −0.2% and −2.1% in the plane and +1.0% along its normal", "values": {"electron_barrier_eV": 2.33, "hole_barrier_eV": 3.31, "work_of_separation_J_per_m2": 2.33, "shortest_distance_across_A": 2.09, "interface_dipole_eV": -0.34}, "standard_errors": {}, "definitions": {"electron_barrier_eV": "The substrate's conduction edge less the Fermi level.", "hole_barrier_eV": "The Fermi level less the substrate's valence edge.", "work_of_separation_J_per_m2": "The energy to part the interface into two relaxed slabs, with the film still strained.", "shortest_distance_across_A": "The shortest distance between an atom of the substrate and one of the film.", "interface_dipole_eV": "How far joining raises the film's levels against the substrate's, from where a common vacuum level puts them."}, "search": ["the learned potential PET-MAD, with D3's dispersion, relaxed 32 placings, and has a work of separation of 2.49 J/m² for this one", "AlN ends, before relaxing and in one cell of its face, in AlN, AlN at 0.9 Å, AlN at 2.7 Å", "Sc₂C ends, before relaxing and in one cell of its face, in ScC, Sc at 0.6 Å, ScC at 2.7 Å"], "other_endings": [], "bonding": "shortest distance across 2.09 Å (C–Al, the film's atom first); contacts within 1.17 times their covalent radii and 0.7 Å of both atoms' shortest: C–Al 3.2 per nm² at 2.09–2.13 Å, Sc–N 9.7 per nm² at 2.25–2.76 Å, Sc–Al 13.0 per nm² at 2.68–3.05 Å", "structure": {"cell_A": [[6.203, 4.972, 0.0], [-6.203, 4.972, 0.0], [0.0, 0.0, 43.2]], "symbols": "Al N Al N Al N Al N Al N Al N Al N Al N Al N Al N Al N Al N Al N Al N Al N Al N Al N Al N Al N Al N Al N Al N Al N Al N Al N Al N Al N Al N Al N Al N Al N Al N Al N Al N Al N Al N Al N Al N Al N Al N Al N Al N Al N Al N Al N Al N Al N Al N Al N Al N Al N Al N Al N Al N Al N Al N Sc C Sc Sc C Sc Sc C Sc Sc C Sc Sc C Sc Sc C Sc Sc C Sc Sc C Sc Sc C Sc Sc C Sc Sc C Sc Sc C Sc Sc C Sc Sc C Sc Sc C Sc", "substrate_atoms": 112, "positions_from_the_learned_potential_A": [[-0.0, 9.81, 7.04], [-0.0, 8.06, 6.84], [-1.55, 7.48, 7.61], [-1.55, 5.58, 7.67], [4.65, 4.95, 9.52], [-1.55, 8.04, 9.48], [3.1, 2.49, 10.37], [-3.1, 5.56, 10.37], [-0.0, 9.94, 12.16], [-0.0, 8.04, 12.16], [-1.55, 7.45, 13.06], [-1.55, 5.55, 13.06], [4.65, 4.96, 14.85], [-1.55, 8.04, 14.85], [-3.1, 7.45, 15.75], [-3.1, 5.55, 15.75], [-0.0, 9.94, 17.54], [-0.0, 8.04, 17.54], [-1.55, 7.45, 18.43], [-1.55, 5.55, 18.43], [4.63, 4.96, 20.19], [-1.56, 8.03, 20.24], [3.09, 2.5, 21.13], [-3.08, 5.58, 21.1], [6.13, 4.95, 22.74], [-0.08, 8.06, 22.89], [-1.6, 7.44, 23.76], [-1.52, 5.54, 23.91], [3.1, 4.84, 7.04], [3.1, 3.09, 6.84], [1.55, 2.5, 7.61], [-4.65, 5.58, 7.67], [1.55, 4.95, 9.52], [1.55, 3.06, 9.48], [-0.0, 2.49, 10.37], [-0.0, 0.59, 10.37], [3.1, 4.96, 12.16], [3.1, 3.07, 12.16], [1.55, 2.48, 13.06], [-4.65, 5.55, 13.06], [1.55, 4.96, 14.85], [1.55, 3.07, 14.85], [0.0, 2.48, 15.75], [0.0, 0.58, 15.75], [3.1, 4.96, 17.54], [3.1, 3.07, 17.54], [1.55, 2.48, 18.43], [-4.65, 5.55, 18.43], [1.56, 4.96, 20.22], [1.55, 3.07, 20.24], [0.01, 2.5, 21.12], [-0.02, 0.61, 21.04], [3.04, 5.0, 23.0], [3.01, 3.06, 23.02], [1.55, 2.18, 23.89], [-4.67, 5.28, 23.66], [-3.1, 4.84, 7.04], [-3.1, 3.09, 6.84], [1.55, 7.48, 7.61], [1.55, 5.58, 7.67], [-4.65, 4.95, 9.52], [1.55, 8.04, 9.48], [-0.0, 7.46, 10.37], [-0.0, 5.56, 10.37], [-3.1, 4.96, 12.16], [-3.1, 3.07, 12.16], [1.55, 7.45, 13.06], [1.55, 5.55, 13.06], [-4.65, 4.96, 14.85], [1.55, 8.04, 14.85], [0.0, 7.45, 15.75], [0.0, 5.55, 15.75], [-3.1, 4.96, 17.54], [-3.1, 3.07, 17.54], [1.55, 7.45, 18.43], [1.55, 5.55, 18.43], [-4.64, 4.97, 20.2], [1.55, 8.03, 20.24], [-0.01, 7.41, 21.1], [-0.01, 5.52, 21.13], [-3.01, 4.95, 22.83], [-2.99, 3.09, 22.84], [1.61, 7.71, 23.72], [1.51, 5.81, 23.73], [-0.0, 4.84, 7.04], [-0.0, 3.09, 6.84], [-1.55, 2.5, 7.61], [4.65, 5.58, 7.67], [-1.55, 4.95, 9.52], [-1.55, 3.06, 9.48], [-3.1, 2.49, 10.37], [3.1, 5.56, 10.37], [-0.0, 4.96, 12.16], [-0.0, 3.07, 12.16], [-1.55, 2.48, 13.06], [4.65, 5.55, 13.06], [-1.55, 4.96, 14.85], [-1.55, 3.07, 14.85], [3.1, 7.45, 15.75], [3.1, 5.55, 15.75], [-0.0, 4.96, 17.54], [-0.0, 3.07, 17.54], [-1.55, 2.48, 18.43], [4.65, 5.55, 18.43], [-1.55, 4.96, 20.2], [-1.54, 3.07, 20.23], [3.12, 7.41, 21.08], [3.11, 5.52, 21.16], [0.05, 4.96, 22.92], [0.07, 3.03, 23.01], [-1.54, 2.45, 23.81], [4.68, 5.52, 23.89], [2.19, 8.07, 36.36], [0.81, 3.1, 36.04], [-0.74, 4.77, 35.83], [0.93, 3.11, 33.82], [-0.62, 4.77, 33.58], [-2.14, 3.11, 33.3], [-0.38, 4.77, 31.33], [-1.9, 3.11, 31.02], [-3.42, 4.76, 30.71], [-1.71, 3.11, 28.78], [-3.17, 4.76, 28.31], [1.5, 4.83, 28.44], [-3.14, 4.81, 25.82], [1.52, 1.69, 25.95], [0.01, 3.18, 26.24], [2.19, 4.76, 36.36], [-5.4, 4.76, 36.04], [-0.74, 1.45, 35.83], [-5.28, 4.77, 33.82], [-0.62, 1.45, 33.58], [4.07, 4.77, 33.3], [-0.38, 1.46, 31.33], [4.3, 4.77, 31.02], [2.78, 6.42, 30.71], [4.57, 4.79, 28.76], [3.04, 6.45, 28.44], [1.51, 1.39, 28.17], [3.08, 6.34, 26.1], [1.56, 8.04, 25.79], [0.08, 9.8, 25.43], [-4.02, 6.42, 36.36], [0.81, 6.42, 36.04], [-0.74, 8.08, 35.83], [0.93, 6.43, 33.82], [-0.62, 8.08, 33.58], [-2.14, 6.42, 33.3], [-0.38, 8.09, 31.33], [-1.9, 6.43, 31.02], [2.78, 3.1, 30.71], [-1.66, 6.4, 28.73], [3.04, 3.09, 28.53], [1.49, 8.09, 28.02], [3.07, 3.2, 26.33], [1.48, 4.72, 26.35], [0.18, 6.21, 25.5]], "relaxed_positions_A": [[-0.0, 9.81, 7.04], [-0.0, 8.06, 6.84], [-1.55, 7.48, 7.61], [-1.55, 5.58, 7.67], [4.65, 4.95, 9.52], [-1.55, 8.04, 9.48], [3.1, 2.49, 10.37], [-3.1, 5.56, 10.37], [0.0, 9.94, 12.16], [0.0, 8.04, 12.16], [-1.55, 7.45, 13.06], [-1.55, 5.55, 13.06], [4.65, 4.96, 14.85], [-1.55, 8.04, 14.85], [-3.1, 7.45, 15.75], [-3.1, 5.55, 15.75], [0.0, 9.94, 17.54], [0.0, 8.04, 17.54], [-1.55, 7.45, 18.43], [-1.55, 5.55, 18.43], [4.63, 4.96, 20.21], [-1.55, 8.04, 20.23], [3.09, 2.5, 21.15], [-3.08, 5.58, 21.1], [6.14, 4.96, 22.75], [-0.07, 8.08, 22.89], [-1.6, 7.48, 23.83], [-1.52, 5.55, 23.91], [3.1, 4.84, 7.04], [3.1, 3.09, 6.84], [1.55, 2.5, 7.61], [-4.65, 5.58, 7.67], [1.55, 4.95, 9.52], [1.55, 3.06, 9.48], [-0.0, 2.49, 10.37], [-0.0, 0.59, 10.37], [3.1, 4.96, 12.16], [3.1, 3.07, 12.16], [1.55, 2.48, 13.06], [-4.65, 5.55, 13.06], [1.55, 4.96, 14.85], [1.55, 3.07, 14.85], [0.0, 2.48, 15.75], [0.0, 0.58, 15.75], [3.1, 4.96, 17.54], [3.1, 3.07, 17.54], [1.55, 2.48, 18.43], [-4.65, 5.55, 18.43], [1.56, 4.96, 20.24], [1.55, 3.07, 20.23], [0.01, 2.5, 21.14], [-0.01, 0.62, 21.04], [3.05, 5.0, 23.03], [3.02, 3.06, 23.0], [1.57, 2.2, 23.91], [-4.67, 5.31, 23.65], [-3.1, 4.84, 7.04], [-3.1, 3.09, 6.84], [1.55, 7.48, 7.61], [1.55, 5.58, 7.67], [-4.65, 4.95, 9.52], [1.55, 8.04, 9.48], [-0.0, 7.46, 10.37], [-0.0, 5.56, 10.37], [-3.1, 4.96, 12.16], [-3.1, 3.07, 12.16], [1.55, 7.45, 13.06], [1.55, 5.55, 13.06], [-4.65, 4.96, 14.85], [1.55, 8.04, 14.85], [0.0, 7.45, 15.75], [0.0, 5.55, 15.75], [-3.1, 4.96, 17.54], [-3.1, 3.07, 17.54], [1.55, 7.45, 18.43], [1.55, 5.55, 18.43], [-4.64, 4.97, 20.22], [1.55, 8.03, 20.24], [-0.01, 7.42, 21.12], [-0.01, 5.52, 21.13], [-3.02, 4.96, 22.86], [-2.99, 3.09, 22.85], [1.61, 7.7, 23.74], [1.51, 5.81, 23.73], [-0.0, 4.84, 7.04], [-0.0, 3.09, 6.84], [-1.55, 2.5, 7.61], [4.65, 5.58, 7.67], [-1.55, 4.95, 9.52], [-1.55, 3.06, 9.48], [-3.1, 2.49, 10.37], [3.1, 5.56, 10.37], [0.0, 4.96, 12.16], [0.0, 3.07, 12.16], [-1.55, 2.48, 13.06], [4.65, 5.55, 13.06], [-1.55, 4.96, 14.85], [-1.55, 3.07, 14.85], [3.1, 7.45, 15.75], [3.1, 5.55, 15.75], [0.0, 4.96, 17.54], [0.0, 3.07, 17.54], [-1.55, 2.48, 18.43], [4.65, 5.55, 18.43], [-1.55, 4.96, 20.21], [-1.54, 3.07, 20.22], [3.12, 7.42, 21.11], [3.11, 5.52, 21.16], [0.04, 4.96, 22.94], [0.07, 3.04, 23.01], [-1.54, 2.47, 23.85], [4.69, 5.53, 23.88], [2.05, 8.1, 36.45], [0.67, 3.13, 36.14], [-0.88, 4.79, 35.92], [0.79, 3.14, 33.91], [-0.75, 4.79, 33.67], [-2.27, 3.13, 33.39], [-0.51, 4.8, 31.42], [-2.03, 3.14, 31.11], [-3.56, 4.79, 30.8], [-1.8, 3.15, 28.85], [-3.29, 4.77, 28.42], [1.43, 4.83, 28.43], [-3.1, 4.81, 25.88], [1.55, 1.69, 25.97], [0.03, 3.2, 26.24], [2.05, 4.78, 36.45], [-5.53, 4.79, 36.14], [-0.88, 1.48, 35.92], [-5.41, 4.79, 33.91], [-0.75, 1.48, 33.67], [3.93, 4.79, 33.39], [-0.51, 1.48, 31.42], [4.17, 4.79, 31.11], [2.64, 6.44, 30.8], [4.47, 4.82, 28.88], [2.95, 6.48, 28.52], [1.43, 1.41, 28.21], [3.11, 6.35, 26.16], [1.58, 8.04, 25.8], [0.08, 9.78, 25.43], [-4.15, 6.44, 36.45], [0.67, 6.44, 36.14], [-0.88, 8.1, 35.92], [0.79, 6.45, 33.91], [-0.75, 8.11, 33.67], [-2.27, 6.45, 33.39], [-0.51, 8.11, 31.42], [-2.03, 6.45, 31.11], [2.64, 3.13, 30.8], [-1.75, 6.4, 28.84], [2.99, 3.1, 28.61], [1.42, 8.11, 28.05], [3.12, 3.19, 26.4], [1.57, 4.72, 26.32], [0.19, 6.2, 25.51]], "largest_force_eV_per_A": 0.068}, "run_times": ["structure search with the learned potential PET-MAD and D3 (157 atoms): 311 s on 16 vCPUs (AMD EPYC).", "r²SCAN+rVV10 potentials and edges of a bulk crystal in our DFT code (4 atoms): 4 s on 16 vCPUs (AMD EPYC).", "HSE06 band edges of a bulk crystal in our DFT code (4 atoms): 8 s on 16 vCPUs (Intel Xeon).", "r²SCAN+rVV10 relaxation of a slab in our DFT code, 3 runs (45 to 157 atoms): 35 to 265 s each on 16 vCPUs (AMD EPYC, Intel Xeon).", "r²SCAN+rVV10 single point of a slab in our DFT code, 3 runs (45 to 157 atoms): 33 to 232 s each on 16 vCPUs (AMD EPYC)."]}